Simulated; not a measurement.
{"material": "amorphous Ge₃₃Si₁₈Ga₇Se₄₂", "family": "chalcogenide glasses", "design": {"Ge": 33, "As": 0, "Sb": 0, "Si": 18, "Ga": 7, "chalcogens": {"Se": 100}}, "nominal_atomic_percent": {"Ge": 33, "Si": 18, "Ga": 7, "Se": 42.0}, "method": "One small cell of this glass, which a learned potential quenched from the melt. r²SCAN-D3 in the DFT code relaxed the atoms without spin, in a cell whose volume the potential had set, and HSE06 was run on the result. A gap lies between a cell's highest filled and lowest empty levels at Γ. The gap without tail states leaves about four orbitals per hundred atoms out of each band. The formation energy is from the elements' crystals, with no correction. The quench is many orders of magnitude faster than any real melt's, and the glass has no hydrogen or pores, so a deposited film may be denser or lighter. This composition may crystallise or unmix when it is really melted. In tests r²SCAN-D3 lowered the potential's resting cells by 20 to 75 meV/atom, so the potential's structures are approximate.", "check_against_measurements": "None of these values has been checked against measurements.", "atoms_in_the_cell": {"Ga": 6, "Ge": 27, "Se": 34, "Si": 15}, "shows_crystalline_order": false, "formation_energy_ev_per_atom": -0.137, "r2scan_gap_ev": 0.548, "r2scan_gap_without_tail_states_ev": 1.486, "hse06_gap_ev": 0.761, "hse06_gap_without_tail_states_ev": 1.863, "relaxation": {"converged": true, "steps": 15, "energy_change_ev": -2.227, "largest_force_left_ev_per_angstrom": 0.039}, "structure_from_the_learned_potential": {"cubic_cell_side_angstrom": 12.926, "positions_angstrom": {"Ga": [[0.475, 12.499, 2.738], [11.192, 12.545, 12.621], [2.071, 3.738, 9.645], [12.319, 11.243, 9.371], [5.573, 12.623, 5.503], [7.544, 8.595, 11.795]], "Ge": [[4.348, 12.325, 1.616], [2.565, 10.467, 11.618], [5.925, 5.428, 10.307], [2.762, 5.208, 0.351], [8.489, 7.643, 2.552], [6.463, 1.669, 12.272], [4.101, 8.639, 11.073], [2.448, 2.666, 0.283], [7.725, 9.15, 5.429], [6.708, 11.412, 2.157], [3.512, 5.162, 10.942], [7.866, 1.912, 1.459], [5.713, 2.21, 8.142], [4.337, 6.32, 1.955], [9.034, 1.905, 7.31], [2.714, 7.155, 9.782], [6.936, 9.169, 1.157], [10.308, 1.439, 1.077], [9.318, 11.56, 2.746], [4.675, 8.362, 0.603], [2.136, 9.111, 5.771], [11.157, 0.399, 3.156], [6.694, 3.073, 10.216], [3.158, 10.241, 1.061], [3.646, 12.519, 10.813], [0.287, 3.454, 3.786], [5.814, 11.83, 9.857]], "Se": [[7.981, 4.209, 2.053], [12.817, 8.238, 1.413], [12.417, 5.933, 11.512], [10.137, 6.425, 8.051], [3.23, 2.212, 8.028], [7.151, 6.184, 12.174], [11.431, 3.432, 0.41], [11.352, 1.963, 6.713], [8.589, 12.466, 7.489], [0.274, 4.796, 8.387], [10.118, 10.644, 0.668], [10.901, 12.85, 10.302], [5.831, 10.509, 4.297], [9.744, 8.762, 10.968], [10.692, 5.798, 3.67], [7.05, 7.045, 4.381], [0.237, 9.647, 11.07], [2.858, 7.633, 3.739], [1.14, 12.032, 7.939], [8.958, 3.016, 9.449], [7.451, 12.562, 11.471], [9.753, 9.43, 3.909], [0.752, 1.923, 10.585], [10.784, 9.863, 7.739], [6.094, 3.982, 6.505], [3.197, 0.113, 5.368], [6.961, 8.298, 8.298], [0.07, 7.522, 5.938], [0.613, 12.403, 0.343], [1.981, 4.337, 5.231], [0.508, 10.391, 4.074], [2.478, 2.539, 2.754], [3.396, 6.831, 7.477], [6.97, 1.299, 4.045]], "Si": [[11.952, 7.818, 8.008], [6.357, 12.838, 7.74], [6.089, 9.461, 10.1], [4.195, 0.973, 12.703], [1.428, 5.854, 6.79], [7.8, 2.917, 5.479], [0.352, 7.503, 10.008], [2.108, 0.603, 9.321], [11.126, 2.34, 4.469], [12.162, 4.803, 2.109], [0.515, 6.166, 0.654], [2.72, 0.267, 3.189], [9.231, 8.362, 8.802], [1.649, 9.14, 2.543], [9.345, 3.887, 3.9]]}}, "structure_relaxed_by_dft": {"cubic_cell_side_angstrom": 12.926, "positions_angstrom": {"Ga": [[0.347, 12.575, 2.741], [11.062, 12.627, 12.526], [2.075, 3.656, 9.68], [12.281, 11.157, 9.419], [5.551, 12.649, 5.431], [7.498, 8.617, 12.065]], "Ge": [[4.208, 12.225, 1.586], [2.614, 10.428, 11.441], [5.892, 5.53, 10.208], [3.141, 5.787, 0.421], [8.387, 7.666, 2.882], [6.212, 1.623, 12.315], [4.142, 8.678, 10.758], [1.691, 2.146, 0.051], [7.875, 9.518, 5.674], [6.547, 11.208, 2.11], [3.567, 5.021, 11.007], [7.769, 1.961, 1.47], [5.689, 2.185, 8.261], [5.448, 6.141, 1.568], [9.03, 1.96, 7.3], [2.861, 6.969, 9.698], [6.571, 8.809, 1.359], [10.238, 1.411, 1.107], [9.17, 11.596, 2.658], [4.204, 8.206, 0.268], [2.225, 9.671, 5.568], [10.98, 0.387, 3.223], [6.588, 3.162, 10.331], [2.932, 10.216, 0.932], [3.604, 12.546, 10.704], [0.405, 3.401, 3.69], [5.817, 11.833, 9.825]], "Se": [[8.147, 4.243, 2.054], [12.734, 8.091, 1.502], [12.623, 5.906, 11.475], [10.173, 6.307, 8.22], [3.224, 2.202, 7.892], [6.907, 6.082, 12.398], [11.302, 3.418, 0.367], [11.338, 2.283, 6.799], [8.646, 12.536, 7.276], [0.441, 4.819, 8.227], [10.355, 10.683, 0.794], [10.7, 12.642, 10.21], [5.875, 10.518, 4.384], [9.776, 8.57, 11.276], [10.836, 5.792, 3.621], [7.447, 7.138, 5.044], [0.294, 9.62, 11.127], [3.025, 8.101, 3.792], [1.073, 11.891, 7.894], [8.877, 2.922, 9.482], [7.298, 12.536, 11.594], [9.707, 9.586, 3.959], [0.55, 1.87, 10.229], [10.915, 9.64, 7.914], [6.05, 3.994, 6.647], [3.153, 12.825, 5.332], [7.179, 8.29, 8.434], [0.171, 7.606, 6.079], [0.563, 12.747, 0.267], [2.167, 4.611, 4.866], [0.28, 10.387, 4.017], [2.447, 2.466, 2.578], [3.558, 6.807, 7.38], [6.813, 1.488, 4.038]], "Si": [[12.056, 7.588, 8.122], [6.406, 12.868, 7.679], [6.268, 9.481, 10.187], [3.914, 0.895, 12.708], [1.611, 5.882, 6.641], [7.775, 3.032, 5.521], [0.538, 7.512, 10.032], [2.078, 0.569, 9.173], [11.155, 2.357, 4.525], [12.274, 4.694, 1.985], [0.702, 6.183, 0.638], [2.615, 0.205, 3.161], [9.346, 8.238, 9.131], [1.517, 9.179, 2.519], [9.431, 3.946, 3.961]]}}, "run_times": ["a learned potential's quench at 0.5 K/ps in LAMMPS, 4 melts to a run, 4 runs (400 atoms): 8,409 to 8,988 s each on 4 vCPUs (AMD EPYC).", "a learned potential's quench of 6 small cells in LAMMPS (79 atoms): 345 s on 4 vCPUs (AMD EPYC).", "r²SCAN-D3 relaxation, 6 runs (77 to 83 atoms): 91 to 182 s each on 16 vCPUs (AMD EPYC, Intel Xeon).", "r²SCAN-D3 single point, 6 runs (77 to 83 atoms): 9 to 17 s each on 16 vCPUs (AMD EPYC, Intel Xeon).", "HSE06 single point, 6 runs (77 to 83 atoms): 28 to 36 s each on 16 vCPUs (AMD EPYC)."]}